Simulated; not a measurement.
{"series": "On β-ZrF₄(100) with one added ZrF₄ unit, one Zr atom takes one CH₃CN after another", "what_changes": "their number", "about": "These values are gathered from the members' own records, and the series may have further members that aren't given here. A pair of members is compared in the methods that have both. The methods disagree on it if two put it in opposite orders, each by more than any stated margin, and it's otherwise too close to tell if one is within that margin. Signs are counted likewise. A percentage is null where the mean size is within the margin. Agreement between methods doesn't show that they're right.", "quantities": [{"quantity": "the energy to take up the last ligand, in eV", "methods_and_checks": ["A model of a step in thermal atomic layer etching. Materials and reagents are varied systematically, so this pair needn't be a known or workable etch. Each value is the energy of its equation's right side less the left, so a large positive one is a very unfavourable step. What isn't in square brackets is a gas. Each gas is the one written molecule, though some would condense or form dimers, as those of Al and Ga do strongly. Plane-wave PAW DFT, with no zero-point terms. Learned potentials proposed the structures, r²SCAN+rVV10 converged them, and any other method is a single point on those. RPBE has no dispersion term, so can put a state that dispersion binds, as it does a large adsorbed molecule, far too high. This sort of step hasn't been checked against measurements on surfaces. With two or more ligands on the atom, one search alone can miss a far lower form. "], "members": [{"member": "1", "note": "[surface] + CH₃CN → [Zr with 1 CH₃CN]. It starts from a rebuilt surface, 0.06 eV below the prepared one in r²SCAN+rVV10, in which the Zr atom has 6 F as neighbours. HSE06-D3(BJ), rev-vdW-DF2 and above all RPBE put the prepared surface below the rebuilt one, which shifts their values wherever only one side is rebuilt. With 1 CH₃CN, 1 of the surface's own F has gone to a new site, and that state's energy includes this, on which the methods can differ much.", "r²SCAN+rVV10": -1.38, "HSE06-D3(BJ)": -1.58, "rev-vdW-DF2": -1.54, "ωB97M-V": -1.37}, {"member": "2", "note": "[Zr with 1 CH₃CN] + CH₃CN → [Zr with 2 CH₃CN]. It starts from a rebuilt surface, 0.06 eV below the prepared one in r²SCAN+rVV10, in which the Zr atom has 6 F as neighbours. HSE06-D3(BJ), rev-vdW-DF2 and above all RPBE put the prepared surface below the rebuilt one, which shifts their values wherever only one side is rebuilt. With 1 CH₃CN, 1 of the surface's own F has gone to a new site, and that state's energy includes this, on which the methods can differ much. With 2 CH₃CN, 1 of the surface's own F has gone to a new site, and that state's energy includes this, on which the methods can differ much.", "r²SCAN+rVV10": -1.31, "HSE06-D3(BJ)": -1.12, "rev-vdW-DF2": -0.96, "RPBE": 0.11, "ωB97M-V": -1.29}]}, {"quantity": "the energy for the atom to leave with its ligands, in eV", "methods_and_checks": ["A model of a step in thermal atomic layer etching. Materials and reagents are varied systematically, so this pair needn't be a known or workable etch. Each value is the energy of its equation's right side less the left, so a large positive one is a very unfavourable step. What isn't in square brackets is a gas. Each gas is the one written molecule, though some would condense or form dimers, as those of Al and Ga do strongly. Plane-wave PAW DFT, with no zero-point terms. Learned potentials proposed the structures, r²SCAN+rVV10 converged them, and any other method is a single point on those. RPBE has no dispersion term, so can put a state that dispersion binds, as it does a large adsorbed molecule, far too high. This sort of step hasn't been checked against measurements on surfaces. With two or more ligands on the atom, one search alone can miss a far lower form. "], "members": [{"member": "1", "note": "[Zr with 1 CH₃CN] → [vacancy] + ZrF₄(CH₃CN). It starts from a rebuilt surface, 0.06 eV below the prepared one in r²SCAN+rVV10, in which the Zr atom has 6 F as neighbours. HSE06-D3(BJ), rev-vdW-DF2 and above all RPBE put the prepared surface below the rebuilt one, which shifts their values wherever only one side is rebuilt. With 1 CH₃CN, 1 of the surface's own F has gone to a new site, and that state's energy includes this, on which the methods can differ much.", "r²SCAN+rVV10": 2.67, "HSE06-D3(BJ)": 2.37, "rev-vdW-DF2": 2.04, "RPBE": 0.33, "ωB97M-V": 2.7}, {"member": "2", "note": "[Zr with 2 CH₃CN] → [vacancy] + ZrF₄(CH₃CN)₂. It starts from a rebuilt surface, 0.06 eV below the prepared one in r²SCAN+rVV10, in which the Zr atom has 6 F as neighbours. HSE06-D3(BJ), rev-vdW-DF2 and above all RPBE put the prepared surface below the rebuilt one, which shifts their values wherever only one side is rebuilt. With 2 CH₃CN, 1 of the surface's own F has gone to a new site, and that state's energy includes this, on which the methods can differ much.", "r²SCAN+rVV10": 3.48, "HSE06-D3(BJ)": 3.06, "rev-vdW-DF2": 2.59, "RPBE": 0.06, "ωB97M-V": 3.49}], "agreement": {"margin": 0.03, "all methods but RPBE": {"on_each_member's_sign": {"agree": 2, "disagree": 0}, "on_each_pair's_order": {"agree": 1, "disagree": 0}}, "all methods": {"on_each_member's_sign": {"agree": 2, "disagree": 0}, "on_each_pair's_order": {"agree": 0, "disagree": 1}}, "HSE06-D3(BJ) against r²SCAN+rVV10": {"on_each_member's_sign": {"agree": 2, "disagree": 0}, "on_each_pair's_order": {"agree": 1, "disagree": 0}, "mean_difference": -0.36, "mean_absolute_difference_as_percent_of_the_mean_size": 11.7, "mean_absolute_difference_in_changes_between_members_as_percent_of_their_mean_size": 14.8}, "rev-vdW-DF2 against r²SCAN+rVV10": {"on_each_member's_sign": {"agree": 2, "disagree": 0}, "on_each_pair's_order": {"agree": 1, "disagree": 0}, "mean_difference": -0.76, "mean_absolute_difference_as_percent_of_the_mean_size": 24.7, "mean_absolute_difference_in_changes_between_members_as_percent_of_their_mean_size": 32.1}, "ωB97M-V against r²SCAN+rVV10": {"on_each_member's_sign": {"agree": 2, "disagree": 0}, "on_each_pair's_order": {"agree": 1, "disagree": 0}, "mean_difference": 0.02, "mean_absolute_difference_as_percent_of_the_mean_size": 0.7, "mean_absolute_difference_in_changes_between_members_as_percent_of_their_mean_size": 2.5}, "RPBE against r²SCAN+rVV10": {"on_each_member's_sign": {"agree": 2, "disagree": 0}, "on_each_pair's_order": {"agree": 0, "disagree": 1}, "mean_difference": -2.88, "mean_absolute_difference_as_percent_of_the_mean_size": 93.7, "mean_absolute_difference_in_changes_between_members_as_percent_of_their_mean_size": 133.3}}}, {"quantity": "the energy of the whole removal from this site, in eV", "methods_and_checks": ["A model of a step in thermal atomic layer etching. Materials and reagents are varied systematically, so this pair needn't be a known or workable etch. Each value is the energy of its equation's right side less the left, so a large positive one is a very unfavourable step. What isn't in square brackets is a gas. Each gas is the one written molecule, though some would condense or form dimers, as those of Al and Ga do strongly. Plane-wave PAW DFT, with no zero-point terms. Learned potentials proposed the structures, r²SCAN+rVV10 converged them, and any other method is a single point on those. RPBE has no dispersion term, so can put a state that dispersion binds, as it does a large adsorbed molecule, far too high. This sort of step hasn't been checked against measurements on surfaces. With two or more ligands on the atom, one search alone can miss a far lower form. "], "members": [{"member": "1", "note": "[surface] + CH₃CN → [vacancy] + ZrF₄(CH₃CN). It starts from a rebuilt surface, 0.06 eV below the prepared one in r²SCAN+rVV10, in which the Zr atom has 6 F as neighbours. HSE06-D3(BJ), rev-vdW-DF2 and above all RPBE put the prepared surface below the rebuilt one, which shifts their values wherever only one side is rebuilt.", "r²SCAN+rVV10": 1.29, "rev-vdW-DF2": 0.5, "ωB97M-V": 1.33}, {"member": "2", "note": "[surface] + 2 CH₃CN → [vacancy] + ZrF₄(CH₃CN)₂. It starts from a rebuilt surface, 0.06 eV below the prepared one in r²SCAN+rVV10, in which the Zr atom has 6 F as neighbours. HSE06-D3(BJ), rev-vdW-DF2 and above all RPBE put the prepared surface below the rebuilt one, which shifts their values wherever only one side is rebuilt.", "r²SCAN+rVV10": 0.79, "rev-vdW-DF2": 0.09, "ωB97M-V": 0.84}]}, {"quantity": "the energy of the whole removal from the bulk crystal, in eV", "methods_and_checks": ["A model of a step in thermal atomic layer etching. Materials and reagents are varied systematically, so this pair needn't be a known or workable etch. Each value is the energy of its equation's right side less the left, so a large positive one is a very unfavourable step. What isn't in square brackets is a gas. Each gas is the one written molecule, though some would condense or form dimers, as those of Al and Ga do strongly. Plane-wave PAW DFT, with no zero-point terms. Learned potentials proposed the structures, r²SCAN+rVV10 converged them, and any other method is a single point on those. RPBE has no dispersion term, so can put a state that dispersion binds, as it does a large adsorbed molecule, far too high. This sort of step hasn't been checked against measurements on surfaces. With two or more ligands on the atom, one search alone can miss a far lower form. "], "members": [{"member": "1", "note": "[Zr's share of the crystal] + CH₃CN → ZrF₄(CH₃CN).", "r²SCAN+rVV10": 1.78, "HSE06-D3(BJ)": 1.53, "rev-vdW-DF2": 1.18, "RPBE": -0.09, "ωB97M-V": 1.83}, {"member": "2", "note": "[Zr's share of the crystal] + 2 CH₃CN → ZrF₄(CH₃CN)₂.", "r²SCAN+rVV10": 1.28, "HSE06-D3(BJ)": 1.1, "rev-vdW-DF2": 0.77, "RPBE": -0.25}]}]}